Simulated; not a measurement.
{"formula": "Ba3Lu2WO9", "space_group": "P-3m1", "property": "effective masses", "method": {"name": "r²SCAN without spin–orbit coupling or phonons, as the bare bands' conductivity masses, averaged over each edge's carriers at 300 K", "program": "The DFT code and BoltzTraP2 26.3.1", "known_error": "In our tests against HSE06 with spin–orbit coupling, r²SCAN's mean masses were 8% off for the electrons of 12 semiconductors and 13% off for the holes of nine, which were mostly too light."}, "notes": ["A carrier's mass is the harmonic mean over directions.", "The distance to the next band is the least at one k-point, among the states within 0.1 eV of the edge.", "Spin–orbit coupling on its heavy atoms can change the masses markedly.", "r²SCAN puts lutetium's filled 4f level too high, so it may form the valence top here or mix into it, where a real crystal's doesn't.", "The remaining notes are on the crystal's structure and ground state.", "The gap in r²SCAN is typically 20 to 30% too narrow, by our tests.", "With spin–orbit coupling a gap in r²SCAN is usually too narrow, so it needn't be nearer the real one than the gap without."], "values": {"electron_mass_mₑ": 1.2, "electron_masses_by_direction_mₑ": {"in the ab plane": 1.0, "along c": 1.6}, "electron_density_of_states_mass_mₑ": 2.0, "effective_density_of_conduction_states_at_300_K_per_cm3": 7.1e+19, "conduction_bottom_at": "Γ", "distance_to_the_next_conduction_band_eV": 0.09, "hole_mass_mₑ": 1.6, "hole_masses_by_direction_mₑ": {"in the ab plane": 1.4, "along c": 2.3}, "hole_density_of_states_mass_mₑ": 2.6, "effective_density_of_valence_states_at_300_K_per_cm3": 1.1e+20, "valence_top_at": "Γ", "distance_to_the_next_valence_band_eV": 0.0}, "structure": {"cell": {"a": 5.965, "c": 7.3}, "sites": [["Ba", "1a", 0, 0, 0], ["Ba", "2d", "1/3", "2/3", 0.3176], ["Lu", "2d", "1/3", "2/3", 0.8326], ["W", "1b", 0, 0, 0.5], ["O", "3e", 0.5, 0, 0], ["O", "6i", 0.1533, 0.8467, 0.6509]], "relaxed_in": "r²SCAN", "starting_structure": "a guess, made by putting other elements into another crystal's structure, and relaxing or resizing it with learned potentials"}, "ground_state": {"method": "r²SCAN", "program": "dft", "energy_above_hull_meV_per_atom": 0, "magnetic_order": "none"}, "notes_on_the_results": {"notes": ["Two bands meet at the valence top, to within 5 meV."]}, "run_times": {"this_property": ["r²SCAN single point with band energies, 2 runs (15 atoms, 4×4×4 k-mesh): 16 s (bands at 20 k-points) and 34 s (bands at 38 k-points) on 4 vCPUs (Intel Xeon).", "r²SCAN single point with band energies, 4 runs (15 atoms, 4×4×4 k-mesh): from 7 s (bands at 220 k-points) to 19 s (bands at 320 k-points) on 16 vCPUs, summing to 44 s.", "BoltzTraP2, band interpolation and Boltzmann transport (15 atoms, 7 bands, 506 irreducible k-points): 17 s on 4 vCPUs (AMD EPYC).", "Together these used 16 vCPU-minutes."]}}